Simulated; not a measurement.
{"formula": "BaGeOF4", "space_group": "Pbcm", "property": "orbital make-up of the electronic states", "method": {"name": "r²SCAN, with Löwdin's projections of the states", "program": "our DFT code", "known_error": "In our tests on 61 crystals, our DFT code and VASP agreed within 0.05 eV on a centre and 1 point on a share nine times in ten, but another choice of orbitals often changes a share by 10 to 60% of itself, and typically moves a centre by 0.1 eV, or by 0.3 for an early metal's d and 0.7 for a metal's p."}, "notes": ["Our DFT code projects the states on free atoms' orbitals, made orthogonal by Löwdin's method, and our own script averages over energy, so counts and shares are approximate.", "A shell's centre is the mean energy of the middle 80% of its filled states, over all its element's atoms, and its marks are the means around their 10% and 90% points. Its count includes its share of the bonds, so a formally empty shell has one too.", "What a shell has below the lowest energy that is counted, as in the 2s bands of N, O and F, is left out, so its count can be short.", "Energies are from the valence-band top, and states are counted down to −12 eV, or −17 for Ba 5p and Ge 4s. A shell may have gaps between its marks, so its centre is a mean and needn't be a level. Weight in a distant band can pull a mark far out, and the centre too.", "The shares of the highest filled and the lowest empty state are means over any states that are degenerate with them. Those within 0.3 eV can differ, since a flatter band nearby can outweigh that state.", "The empty d shell of Ba is projected on for the shares, and not for the counts.", "The d shell of Ba is wide enough to take in part of the neighbours' states, so its weight in the filled states can be too high.", "These states are calculated without spin–orbit coupling, which would split Ba 5p.", "The remaining notes are on the crystal's structure and ground state.", "The gap of a halide in r²SCAN is typically 25 to 35% too narrow, by our tests."], "caution": "Some of these results are doubtful; see the notes after them.", "values": {"filled_shells": {"Ba 5p": {"electrons_per_atom": 5.9, "centre_eV": -9.94, "lower_mark_eV": -10.1, "upper_mark_eV": -8.6}, "Ge 4s": {"electrons_per_atom": 0.5, "centre_eV": -7.8, "lower_mark_eV": -8.8, "upper_mark_eV": -6.0}, "Ge 4p": {"electrons_per_atom": 0.8, "centre_eV": -4.96, "lower_mark_eV": -6.2, "upper_mark_eV": -2.9}, "O 2p": {"electrons_per_atom": 5.1, "centre_eV": -1.92, "lower_mark_eV": -6.1, "upper_mark_eV": -0.5}, "F 2p": {"electrons_per_atom": 5.7, "centre_eV": -3.26, "lower_mark_eV": -5.6, "upper_mark_eV": -2.0}}, "shares_within_0.3_eV_of_the_valence_band_top_percent": {"O 2p": 91, "F 2p": 5, "Ba 5d": 2, "the rest": 2}, "shares_within_0.3_eV_of_the_conduction_band_bottom_percent": {"Ge 4s": 36, "F 2p": 14, "O 2p": 5, "Ge 4p": 1, "the rest": 44}, "shares_of_the_highest_filled_state_percent": {"O 2p": 93, "F 2p": 5, "Ba 5d": 1, "the rest": 1}, "shares_of_the_lowest_empty_state_percent": {"Ge 4s": 34, "F 2p": 12, "O 2p": 4, "Ge 4p": 1, "the rest": 49}}, "structure": {"cell": {"a": 5.304, "b": 13.34, "c": 5.34}, "sites": [["Ba", "4d", 0.2362, 0.1008, 0.25], ["Ge", "4d", 0.1994, 0.8234, 0.25], ["O", "4c", 0.941, 0.25, 0], ["F", "4d", 0.0809, 0.4093, 0.25], ["F", "4d", 0.4902, 0.2689, 0.25], ["F", "8e", 0.321, 0.5837, 0.517]], "relaxed_in": "r²SCAN", "starting_structure": "a guess, made by putting other elements into another crystal's structure, and relaxing or resizing it with learned potentials"}, "ground_state": {"method": "r²SCAN", "program": "our DFT code", "energy_above_hull_meV_per_atom": 0, "magnetic_order": "none"}, "notes_on_the_results": {"notes": ["The highest energy at which Ba 5p holds most of the states is −9.80 eV, and the next band begins 1.00 eV above that.", "The rest of the states lies in shells that aren't named, such as most elements' outer s, or in no orbital, as between the atoms. At the conduction-band bottom it is so large that the named shells are a poor description. Most metals' empty p shells aren't projected on, so their neighbours' counts and shares take in part of that weight."]}, "run_times": {"this_property": ["Our DFT code, r²SCAN single point with density of states, 2 runs (28 atoms, 75 k-points, 605-point k-mesh for the density of states): 42 to 43 s each on 16 vCPUs (AMD EPYC).", "Of these, the runs added for the analysis of the shells (methods run: r²SCAN) used 11 vCPU-minutes.", "Of these, the runs added for the analysis of the band edges (methods run: r²SCAN) used 11 vCPU-minutes.", "A calculation may also rest on runs that weren't added for it."]}}